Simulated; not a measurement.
{"formula": "PtICl3", "space_group": "C2/m", "property": "orbital make-up of the electronic states", "method": {"name": "r²SCAN+rVV10, with Löwdin's projections of the states", "program": "our DFT code", "known_error": "In our tests on 61 crystals, our DFT code and VASP agreed within 0.05 eV on a centre and 1 point on a share nine times in ten, but another choice of orbitals often changes a share by 10 to 60% of itself, and typically moves a centre by 0.1 eV, or by 0.3 for an early metal's d and 0.7 for a metal's p."}, "notes": ["Our DFT code projects the states on free atoms' orbitals, made orthogonal by Löwdin's method, and our own script averages over energy, so counts and shares are approximate.", "A shell's centre is the mean energy of the middle 80% of its filled states, over all its element's atoms, and its marks are the means around their 10% and 90% points. Its count includes its share of the bonds, so a formally empty shell has one too.", "Energies are from the valence-band top, and states are counted down to −12 eV, or −17 for I 5p and Cl 3p. A shell may have gaps between its marks, so its centre is a mean and needn't be a level. Weight in a distant band can pull a mark far out, and the centre too.", "The shares of the highest filled and the lowest empty state are means over any states that are degenerate with them. Those within 0.3 eV can differ, since a flatter band nearby can outweigh that state.", "The rest of the states lies in shells that aren't named, such as most elements' outer s, or in no orbital, as between the atoms. Most metals' empty p shells aren't projected on, so their neighbours' counts and shares take in part of that weight.", "These states are calculated without spin–orbit coupling, which would split I 5p and Pt 5d."], "caution": "The crystal's structure or ground state is in some doubt; see the notes after the results.", "structure": {"cell": {"a": 11.421, "b": 7.482, "c": 7.824, "beta": 131.66}, "sites": [["Pt", "4g", 0, 0.2411, 0], ["I", "4i", 0.2934, 0, 0.8023], ["Cl", "4i", 0.1887, 0, 0.1847], ["Cl", "8j", -0.0012, 0.2465, 0.7011]], "relaxed_in": "r²SCAN+rVV10", "starting_structure": "a guess, made by putting other elements into another crystal's structure, and relaxing or resizing it with learned potentials"}, "values": {"filled_shells": {"Pt 5d": {"electrons_per_atom": 8.2, "centre_eV": -3.97, "lower_mark_eV": -5.8, "upper_mark_eV": -1.1}, "I 5p": {"electrons_per_atom": 4.7, "centre_eV": -2.82, "lower_mark_eV": -5.7, "upper_mark_eV": -0.4}, "Cl 3p": {"electrons_per_atom": 5.4, "centre_eV": -2.5, "lower_mark_eV": -5.5, "upper_mark_eV": -0.6}}, "shares_within_0.3_eV_of_the_valence_band_top_percent": {"Cl 3p": 49, "I 5p": 37, "Pt 5d": 13, "the rest": 1}, "shares_within_0.3_eV_of_the_conduction_band_bottom_percent": {"Pt 5d": 37, "I 5p": 32, "Cl 3p": 26, "the rest": 5}, "shares_of_the_highest_filled_state_percent": {"Cl 3p": 51, "I 5p": 48}, "shares_of_the_lowest_empty_state_percent": {"Pt 5d": 41, "I 5p": 30, "Cl 3p": 23, "the rest": 6}}, "ground_state": {"method": "r²SCAN+rVV10", "program": "our DFT code", "energy_above_hull_meV_per_atom": 0, "magnetic_order": "none"}, "notes_on_the_results": {"notes": ["The remaining notes are on the crystal's structure and ground state.", "In our tests on compounds of Rh, Ir, Pd, Pt or Au with oxygen or a halogen, so narrow a gap in r²SCAN+rVV10 was typically 45 to 65% narrower than HSE06's, which may itself be too wide."]}, "run_times": {"this_property": ["Our DFT code, r²SCAN+rVV10 single point with density of states (10 atoms, 6×6×6 k-mesh, 10×10×10 k-mesh for the density of states): 50 s on 16 vCPUs (Intel Xeon)."]}}